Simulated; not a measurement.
{"formula": "Ca5SiO4(AsO4)2", "space_group": "P2_12_12_1", "property": "orbital make-up of the electronic states", "method": {"name": "r²SCAN, with Löwdin's projections of the states", "program": "our DFT code", "known_error": "In our tests on 61 crystals, our DFT code and VASP agreed within 0.05 eV on a centre and 1 point on a share nine times in ten, but another choice of orbitals often changes a share by 10 to 60% of itself, and typically moves a centre by 0.1 eV, or by 0.3 for an early metal's d and 0.7 for a metal's p."}, "notes": ["Our DFT code projects the states on free atoms' orbitals, made orthogonal by Löwdin's method, and our own script averages over energy, so counts and shares are approximate.", "A shell's centre is the mean energy of the middle 80% of its filled states, over all its element's atoms, and its marks are the means around their 10% and 90% points. Its count includes its share of the bonds, so a formally empty shell has one too.", "What a shell has below the lowest energy that is counted, as in the 2s bands of N, O and F, is left out, so its count can be short.", "Energies are from the valence-band top, and states are counted down to −12 eV, or −17 for As 4s. A shell may have gaps between its marks, so its centre is a mean and needn't be a level. Weight in a distant band can pull a mark far out, and the centre too.", "The shares of the highest filled and the lowest empty state are means over any states that are degenerate with them. Those within 0.3 eV can differ, since a flatter band nearby can outweigh that state.", "The empty d shell of Ca is projected on for the shares, and not for the counts.", "The d shell of Ca is wide enough to take in part of the neighbours' states, so its weight in the filled states can be too high.", "The remaining notes are on the crystal's structure and ground state.", "The gap in r²SCAN is typically 20 to 30% too narrow, by our tests."], "caution": "Some of these results are doubtful; see the notes after them.", "values": {"filled_shells": {"Si 3p": {"electrons_per_atom": 0.9, "centre_eV": -3.07, "lower_mark_eV": -3.4, "upper_mark_eV": -1.9}, "As 4s": {"electrons_per_atom": 0.5, "centre_eV": -8.11, "lower_mark_eV": -8.4, "upper_mark_eV": -7.9}, "As 4p": {"electrons_per_atom": 1.2, "centre_eV": -4.71, "lower_mark_eV": -5.1, "upper_mark_eV": -3.7}, "O 2p": {"electrons_per_atom": 5.2, "centre_eV": -2.13, "lower_mark_eV": -4.9, "upper_mark_eV": -0.5}}, "shares_within_0.3_eV_of_the_valence_band_top_percent": {"O 2p": 94, "Ca 3d": 5, "the rest": 2}, "shares_within_0.3_eV_of_the_conduction_band_bottom_percent": {"O 2p": 15, "As 4s": 13, "Ca 3d": 5, "the rest": 67}, "shares_of_the_highest_filled_state_percent": {"O 2p": 95, "Ca 3d": 3, "the rest": 1}, "shares_of_the_lowest_empty_state_percent": {"O 2p": 12, "As 4s": 12, "Ca 3d": 4, "the rest": 71}}, "structure": {"cell": {"a": 6.807, "b": 10.293, "c": 15.708}, "sites": [["Ca", "4a", 0.0765, 0.1568, 0.3573], ["Ca", "4a", 0.0949, 0.172, 0.6485], ["Ca", "4a", 0.1129, 0.5683, 0.3373], ["Ca", "4a", 0.1225, 0.5646, 0.6557], ["Ca", "4a", 0.2044, 0.191, 0.9955], ["Si", "4a", 0.1006, 0.8647, 0.3229], ["As", "4a", 0.1049, 0.8739, 0.6788], ["As", "4a", 0.2232, 0.5788, 0.9957], ["O", "4a", 0.0235, 0.0916, 0.506], ["O", "4a", 0.0205, 0.7723, 0.4007], ["O", "4a", 0.0346, 0.7763, 0.5979], ["O", "4a", 0.0622, 0.4729, 0.2054], ["O", "4a", 0.069, 0.4831, 0.7941], ["O", "4a", 0.1567, 0.765, 0.2451], ["O", "4a", 0.1595, 0.7738, 0.7604], ["O", "4a", 0.1841, 0.5745, 0.4971], ["O", "4a", 0.1883, 0.3525, 0.4067], ["O", "4a", 0.2057, 0.3571, 0.5901], ["O", "4a", 0.2138, 0.0513, 0.8612], ["O", "4a", 0.2132, 0.0327, 0.1393]], "relaxed_in": "r²SCAN", "starting_structure": "a guess, made by putting other elements into another crystal's structure, and relaxing or resizing it with learned potentials"}, "ground_state": {"method": "r²SCAN", "program": "our DFT code", "energy_above_hull_meV_per_atom": 0, "magnetic_order": "none"}, "notes_on_the_results": {"notes": ["The rest of the states lies in shells that aren't named, such as most elements' outer s, or in no orbital, as between the atoms. At the conduction-band bottom it is so large that the named shells are a poor description. Most metals' empty p shells aren't projected on, so their neighbours' counts and shares take in part of that weight."]}, "run_times": {"this_property": ["Our DFT code, r²SCAN single point with density of states, 2 runs (80 atoms, 36 k-points, 192-point k-mesh for the density of states): 14 to 28 min each on 16 vCPUs.", "Of these, the runs added for the analysis of the shells (methods run: r²SCAN) used 7.4 vCPU-hours.", "Of these, the runs added for the analysis of the band edges (methods run: r²SCAN) used 3.8 vCPU-hours.", "A calculation may also rest on runs that weren't added for it."]}}